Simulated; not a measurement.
{"formula": "LuTa6Cl18", "space_group": "R-3", "property": "a calculation that gave no result", "of": {"calculation": "magnetocrystalline anisotropy", "settings": {"functional": "r2SCAN", "self-consistent": false}}, "method": {"name": "magnetocrystalline anisotropy, for the crystal as relaxed in r²SCAN+rVV10", "program": "dft"}, "notes": ["The remaining notes are on the crystal's structure and ground state.", "r²SCAN+rVV10 can choose the wrong magnetic order, or give one to a crystal that really has none."], "caution": "The crystal's structure or ground state is in some doubt; see the notes after the results.", "structure": {"cell": {"a": 9.197, "c": 25.087}, "sites": [["Lu", "3a", 0, 0, 0], ["Ta", "18f", 0.042, 0.1995, 0.5473], ["Cl", "18f", 0.0306, 0.2442, 0.9407], ["Cl", "18f", 0.0489, 0.2344, 0.389], ["Cl", "18f", 0.0524, 0.2462, 0.1674]], "relaxed_in": "r²SCAN+rVV10", "starting_structure": "a guess, made by putting other elements into another crystal's structure, and relaxing or resizing it with learned potentials"}, "ground_state": {"method": "r²SCAN+rVV10", "program": "dft", "energy_above_hull_meV_per_atom": 0, "magnetic_order": "ferromagnetic", "kind_of_order_is_decided_in_this_method": false}, "notes_on_the_results": {"notes": ["The anisotropy is not settled, since in r²SCAN the moments shrink to 0.06 μB or less, from 0.06 in the ground state.", "The remaining notes are on the crystal's structure and ground state.", "In r²SCAN+rVV10, a gap as narrow as this crystal's is often half the real one, or less."]}, "run_times": {"this_calculation": ["r²SCAN single point with force-theorem magnetic anisotropy, stopped by an error (25 atoms, 3×3×3 k-mesh, spin-polarised): 27 s on 16 vCPUs (AMD EPYC).", "r²SCAN single point (25 atoms, 3×3×3 k-mesh, spin-polarised): 14 s on 16 vCPUs (AMD EPYC).", "Together these used 11 vCPU-minutes."]}}